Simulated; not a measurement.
{"formula": "NaTlSiO4", "space_group": "Pnma", "property": "Bader charges", "method": {"name": "r²SCAN, with Bader's analysis of the density", "program": "our DFT code", "known_error": "In our tests on over 100 crystals, our DFT code's and VASP's mean charges of an element differed by 0.01 e in the median, and by about 0.3 e at most, in perchlorates, where our DFT code's match a calculation with all the electrons."}, "notes": ["Sites are numbered by element in the order of the structure's list, and are given only where an element's atoms differ by 0.05 e or more.", "A Bader charge is not an oxidation state: in a salt it's usually smaller, and in an alloy it also counts how the atoms share the space.", "Our own script averages the atoms' charges, and gives any maximum of the density on a bond between two like atoms of a non-metal or metalloid to those atoms.", "The values leave out spin–orbit coupling.", "The remaining notes are on the crystal's structure and ground state.", "The gap in r²SCAN is typically 20 to 30% too narrow, by our tests."], "values": {"mean_charges_e": {"Na": 0.88, "Tl": 1.73, "Si": 3.29, "O": -1.48}, "charges_of_unlike_sites_e": {"O1": -1.49, "O2": -1.51, "O3": -1.45}, "mean_basin_volumes_Å3": {"Na": 8.1, "Tl": 16.2, "Si": 2.9, "O": 15.7}}, "structure": {"cell": {"a": 10.813, "b": 6.501, "c": 5.125}, "sites": [["Na", "4a", 0, 0, 0], ["Tl", "4c", 0.2177, 0.25, 0.4785], ["Si", "4c", 0.3996, 0.25, 0.9368], ["O", "4c", 0.0411, 0.25, 0.675], ["O", "4c", 0.3932, 0.25, 0.252], ["O", "8d", 0.1713, 0.5548, 0.293]], "relaxed_in": "r²SCAN", "starting_structure": "a guess, made by putting other elements into another crystal's structure, and relaxing or resizing it with learned potentials"}, "ground_state": {"method": "r²SCAN", "program": "our DFT code", "energy_above_hull_meV_per_atom": 0, "magnetic_order": "none"}, "run_times": {"this_property": ["Our DFT code, r²SCAN single point with Bader charges (28 atoms, 108 k-points): 21 s on 16 vCPUs (Intel Xeon)."]}}